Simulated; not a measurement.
{"formula": "YP2", "space_group": "P2_1/c", "property": "orbital make-up of the electronic states", "method": {"name": "r²SCAN, with Löwdin's projections of the states", "program": "our DFT code", "known_error": "In our tests on 61 crystals, our DFT code and VASP agreed within 0.05 eV on a centre and 1 point on a share nine times in ten, but another choice of orbitals often changes a share by 10 to 60% of itself, and typically moves a centre by 0.1 eV, or by 0.3 for an early metal's d and 0.7 for a metal's p."}, "notes": ["Our DFT code projects the states on free atoms' orbitals, made orthogonal by Löwdin's method, and our own script averages over energy, so counts and shares are approximate.", "A shell's centre is the mean energy of the middle 80% of its filled states, over all its element's atoms, and its marks are the means around their 10% and 90% points. Its count includes its share of the bonds, so a formally empty shell has one too.", "Energies are from the Fermi level, and states are counted down to −17 eV. A shell may have gaps between its marks, so its centre is a mean and needn't be a level. Weight in a distant band can pull a mark far out, and the centre too.", "Densities of states are of both spins, and are converged to about 5%, except beside narrow peaks and in dips. Those at the Fermi level are averaged over about 0.1 eV, so beside a steep edge they take in its tail.", "The rest of the states lies in shells that aren't named, such as most elements' outer s, or in no orbital, as between the atoms. Most metals' empty p shells aren't projected on, so their neighbours' counts and shares take in part of that weight.", "The d shell of Y is wide enough to take in part of the neighbours' states, so its weight in the filled states and at the Fermi level can be too high."], "caution": "The crystal's structure or ground state is in some doubt; see the notes after the results.", "values": {"filled_shells": {"Y 4d": {"electrons_per_atom": 2.0, "centre_eV": -3.47, "lower_mark_eV": null, "upper_mark_eV": -1.1}, "P 3p": {"electrons_per_atom": 3.6, "centre_eV": -3.54, "lower_mark_eV": -7.8, "upper_mark_eV": -1.3}}, "states_at_the_fermi_level_per_eV_per_atom": 0.027, "mean_states_per_eV_per_atom_in_ranges_from_the_fermi_level": {"−1.5 to 0 eV": 0.33, "−0.3 to 0 eV": 0.028, "0 to 0.3 eV": 0.033, "0 to 1.5 eV": 0.24}, "shares_at_the_fermi_level_percent": {"P 3p": 47, "Y 4d": 45, "the rest": 8}, "states_at_the_fermi_level_per_eV_per_atom_of_its_element": {"Y 4d": 0.037, "P 3p": 0.019}}, "structure": {"cell": {"a": 3.89, "b": 6.443, "c": 9.852, "beta": 105.53}, "sites": [["Y", "4e", 0.0804, 0.1911, 0.3559], ["P", "4e", 0.2943, 0.6215, 0.4541], ["P", "4e", 0.4651, 0.1513, 0.6624]], "relaxed_in": "r²SCAN", "starting_structure": "a guess, made by putting other elements into another crystal's structure, and relaxing or resizing it with learned potentials"}, "ground_state": {"method": "r²SCAN", "program": "our DFT code", "energy_above_hull_meV_per_atom": 55, "magnetic_order": "none"}, "notes_on_the_results": {"notes": ["Part of Y 4d lies far down, among the s bands, which pull its lower mark down to −10.2 eV, so that isn't given as a value.", "Within 1.5 eV of the Fermi level the density of states, per eV and atom and averaged over about 0.1 eV, is highest (0.69) at −1.10 eV. Within 1.5 eV of the Fermi level it is lowest (0.018) at −0.05 eV.", "The remaining notes are on the crystal's structure and ground state.", "Learned potentials relaxed some other structures of this formula and put them higher, and DFT didn't calculate them, so one may still be lower.", "The ground state's bands, in r²SCAN, touch or overlap only slightly, and that functional can close a real gap."]}, "run_times": {"this_property": ["Our DFT code, r²SCAN single point with density of states (12 atoms, 216 k-points, 1,190-point k-mesh for the density of states): 29 s on 16 vCPUs (AMD EPYC)."]}}